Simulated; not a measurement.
{"material": "R32 Ni₃Se₂(10-11) on R-3m Ba₂PCl(10-14)", "family": "metals on semiconductors and insulators", "design": {"substrate": "Ba2PCl", "film": "Ni3Se2", "fit": 1}, "method": "One abrupt interface between two stoichiometric slabs in vacuum, at 0 K, with the film strained to the substrate. Indices are on the axes of each space group's standard setting. Each crystal was relaxed beforehand in r²SCAN+rVV10 in VASP. The learned potential PET-MAD ranked its faces and endings, and with D3 chose the arrangement, and but for magnetic metals and some other magnets set the film's thinning and inner displacements and each slab's far face, which DFT holds as they are. r²SCAN+rVV10 in our DFT code (PAW, 480 eV, dipole correction) relaxed up to 6 Å on each side of the interface, and the same atoms of each slab alone, for up to three pairs of endings. The values are those of the pair with the highest work of separation less the cost of its two cuts, which is the potential's less what the bare slabs gain in DFT. Band edges are those of the unstrained bulk crystals in HSE06, plus any spin–orbit shift from r²SCAN in VASP, lined up by the atoms' potentials in each slab's middle, and followed to the interface along any field there.", "check_against_measurements": {"summary": "The barriers were compared with published measurements on 249 pairs, whatever face was measured and with a pair's two barriers related by its measured gap, and were 0.45 eV off for electrons and 0.53 for holes (root mean square), with the largest misses on wide gaps. Their differences between two substrates under one metal beat predicting none, though for electrons only narrowly without the gaps of over 5 eV, but those between two metals on one substrate didn't: they were 0.44 eV off against 0.38, though 70% of those measured at 0.2 eV or more had the right sign. The works were compared with those of 62 pairs, mostly from liquid drops on ceramics or glass and then raised by 28% (the median by which the solid metals' calculated surface energies exceed their liquids' measured surface tensions), and were 0.76 J/m² too high on average, most of all on nitrides, SiC and diamond, and their differences were worse than predicting none (1.04 against 0.54 J/m²). The dipole is unchecked. Where two metals' barriers were calculated to differ by 0.65 eV or more, the measured difference was typically a third of that, so a ranking of metals is the calculation's, and may not hold in real contacts. The 25 electron barriers that were calculated at 0.6 eV or less, with 1.5 eV or more for holes, were 0.5 eV too low on average. About a fifth of the library was added after this comparison: most of its magnets, ordered alloys and semimetals, every crystal of over 24 atoms, and those with Pr, Nd or a noble gas. Eleven electron barriers with those metals, seven of them Cr's, were then 0.77 eV off, or 0.43 without Cr on BN, which was 2.2 eV too low. Three more were stopped unfinished.", "properties": {"electron barrier": {"bar": "missed, with an error in a change of substrate of 0.63 eV, against a bar of 0.40 and 1.31 for predicting no change", "least_change_taken_as_resolved": "0.65 eV"}, "hole barrier": {"bar": "missed, with an error in a change of substrate of 0.80 eV, against a bar of 0.40 and 1.71 for predicting no change", "least_change_taken_as_resolved": "0.8 eV"}}, "failed": {"a barrier's change between two metals on one substrate": "an error of 0.44 eV, against a bar of 0.40 and 0.38 for predicting no change", "work of separation": "an error in a change of 1.04 J/m², against a bar of 0.45 and 0.54 for predicting no change"}}, "known_limit": "Against measurements of liquid metals on crystals with a gap, this method's works of separation did worse than predicting no change. They are those of ideal, clean faces, and can be many times the measured ones, above all on diamond, SiC and nitrides. Our DFT code often warns that a k-mesh, which is shifted off Γ, lacks the crystal's symmetry. For 107 bulk crystals with that warning, the HSE06 gaps were within 0.1 eV of VASP's. Its effect on the slabs is untested.", "warnings": ["Nothing tests how far the two crystals would react in time, or whether this interface could be grown. Other faces, endings or oxygen contents can give very different values."], "caution": "Some of these results are doubtful; see the notes after them.", "substrate": {"formula": "Ba2PCl", "space_group": "R-3m", "lattice_lengths_A": [4.645, 4.645, 22.327], "face": "(10-14)", "cells_in_the_ending": 1, "outer_planes_before_relaxing": "Ba₂PCl, Ba₂PCl at 3.4 Å", "on_the_relaxed_bare_face": "each element's outermost atom lies at a depth of 0.0 Å for Ba, 0.1 Å for Cl and 0.1 Å for P", "hse06_gap_eV": 1.82, "r2scan_rvv10_gap_without_spin_orbit_coupling_eV": 1.33, "spin_orbit_coupling_included": true, "bare_ionisation_energy_eV": 3.66, "bare_electron_affinity_eV": 1.84}, "film": {"formula": "Ni3Se2", "space_group": "R32", "lattice_lengths_A": [5.96, 5.96, 7.173], "face": "(10-11)", "cells_in_the_ending": 1, "outer_planes_before_relaxing": "NiSe, Ni at 1.1 Å, NiSe at 2.1 Å", "on_the_relaxed_bare_face": "each element's outermost atom lies at a depth of 0.0 Å for Se and 0.3 Å for Ni", "note": "The lattice lengths are the unstrained crystal's, and the bare levels the strained film's.", "bare_work_function_eV": 4.64}, "fit": "5 cells of Ni₃Se₂(10-11) on 2 of Ba₂PCl(10-14), with [11-2-3] along [20-2-1], in 85.2 Å² and 131 atoms; the film is strained by −1.1% and −1.8% in the plane and +1.5% along its normal", "values": {"electron_barrier_eV": 1.17, "hole_barrier_eV": 0.65, "work_of_separation_J_per_m2": 1.01, "shortest_distance_across_A": 2.13, "interface_dipole_eV": 1.63}, "standard_errors": {}, "definitions": {"electron_barrier_eV": "The substrate's conduction edge less the Fermi level.", "hole_barrier_eV": "The Fermi level less the substrate's valence edge.", "work_of_separation_J_per_m2": "The energy to part the interface into two relaxed slabs, with the film still strained.", "shortest_distance_across_A": "The shortest distance between an atom of the substrate and one of the film.", "interface_dipole_eV": "How far joining raises the film's levels against the substrate's, from where a common vacuum level puts them."}, "search": ["the learned potential PET-MAD, with D3's dispersion, relaxed 32 placings, and has a work of separation of 1.11 J/m² for this one", "Ba₂PCl ends, before relaxing and in one cell of its face, in Ba₂PCl, Ba₂PCl at 3.4 Å", "Ni₃Se₂ ends, before relaxing and in one cell of its face, in NiSe, Ni at 1.1 Å, NiSe at 2.1 Å", "Ni₃Se₂ is chiral, and the search may have laid it in either hand"], "other_endings": [], "bonding": "shortest distance across 2.13 Å (Ni–P, the film's atom first); contacts within 1.17 times their covalent radii and 0.7 Å of both atoms' shortest: Ni–P 2.3 per nm² at 2.13–2.28 Å, Se–Ba 7.0 per nm² at 3.17–3.55 Å, Ni–Ba 5.9 per nm² at 3.43–3.95 Å", "structure": {"cell_A": [[0.0, 9.173, 0.0], [-9.289, 0.0, 0.0], [0.0, 0.0, 48.0]], "symbols": "Ba P Cl Ba Ba P Cl Ba Ba P Cl Ba Ba P Cl Ba Ba P Cl Ba Ba P Cl Ba Ba P Cl Ba Ba P Cl Ba Ba P Cl Ba Ba P Cl Ba Ba P Cl Ba Ba P Cl Ba Ba P Cl Ba Ba P Cl Ba Se Ni Ni Ni Se Se Ni Ni Ni Se Se Ni Ni Ni Se Se Ni Ni Ni Se Se Ni Ni Ni Se Se Ni Ni Ni Se Se Ni Ni Ni Se Se Ni Ni Ni Se Se Ni Ni Ni Se Se Ni Ni Ni Se Se Ni Ni Ni Se Se Ni Ni Ni Se Se Ni Ni Ni Se Se Ni Ni Ni Se Se Ni Ni Ni Se", "substrate_atoms": 56, "positions_from_the_learned_potential_A": [[-2.32, 2.25, 7.31], [-4.65, 4.26, 7.43], [-4.64, 8.94, 7.41], [-2.33, 6.43, 7.49], [-4.65, 4.47, 10.53], [-2.32, 6.61, 10.61], [-2.32, 2.02, 10.58], [-9.29, 8.75, 10.73], [-2.32, 6.79, 13.79], [-4.64, 8.94, 13.89], [-4.64, 4.35, 13.89], [-2.32, 1.92, 14.0], [-4.64, 9.14, 17.05], [-2.32, 2.12, 17.16], [-2.32, 6.71, 17.16], [-0.0, 4.27, 17.26], [-2.32, 2.32, 20.32], [-4.64, 4.47, 20.42], [-4.64, 9.06, 20.42], [-2.32, 6.62, 20.52], [-4.63, 4.63, 23.56], [-2.32, 6.78, 23.75], [-2.3, 2.13, 23.7], [-0.04, 8.88, 24.07], [-2.32, 6.76, 27.12], [-4.63, 8.95, 26.95], [-4.69, 4.13, 26.59], [-2.33, 2.07, 27.51], [-6.97, 2.25, 7.31], [-0.0, 4.26, 7.43], [-9.28, 8.94, 7.41], [-6.97, 6.43, 7.49], [-0.0, 4.47, 10.53], [-6.97, 6.61, 10.61], [-6.97, 2.02, 10.58], [-4.64, 8.75, 10.73], [-6.97, 6.79, 13.79], [-9.29, 8.94, 13.89], [-9.29, 4.35, 13.89], [-6.97, 1.92, 14.0], [-9.29, 9.14, 17.05], [-6.97, 2.12, 17.16], [-6.97, 6.71, 17.16], [-4.64, 4.27, 17.26], [-6.97, 2.32, 20.32], [-9.29, 4.47, 20.42], [-9.29, 9.06, 20.42], [-6.97, 6.62, 20.52], [-0.02, 4.64, 23.54], [-6.97, 6.8, 23.68], [-6.99, 2.12, 23.71], [-4.61, 8.9, 23.9], [-6.91, 6.66, 26.86], [-9.28, 8.95, 27.24], [-9.29, 4.27, 26.55], [-7.05, 1.93, 27.07], [-8.59, 0.48, 40.69], [-1.24, 3.72, 40.35], [-1.13, 1.42, 39.51], [-7.11, 3.37, 38.4], [-0.16, 3.24, 38.36], [-8.56, 0.66, 36.33], [-1.09, 3.82, 36.29], [-1.12, 1.53, 35.24], [-7.13, 3.37, 34.2], [-0.16, 3.31, 34.15], [-8.59, 0.7, 32.0], [-1.08, 3.8, 32.11], [-1.16, 1.58, 30.91], [-9.13, 8.83, 29.52], [-0.23, 3.4, 29.8], [-3.01, 2.32, 40.69], [-4.96, 5.56, 40.35], [-4.84, 3.25, 39.51], [-1.53, 5.21, 38.4], [-3.87, 5.07, 38.36], [-2.99, 2.49, 36.33], [-4.8, 5.66, 36.29], [-4.83, 3.36, 35.24], [-1.56, 5.21, 34.19], [-3.89, 5.16, 34.13], [-2.99, 2.51, 32.1], [-4.82, 5.71, 32.07], [-4.84, 3.44, 31.05], [-4.43, 9.11, 29.09], [-3.99, 5.21, 29.79], [-1.15, 5.99, 40.69], [-3.1, 0.05, 40.35], [-2.98, 6.92, 39.51], [-8.96, 8.88, 38.4], [-2.02, 8.74, 38.36], [-1.13, 6.16, 36.33], [-2.95, 0.15, 36.29], [-2.98, 7.03, 35.24], [-8.99, 8.9, 34.15], [-2.03, 8.83, 34.13], [-1.18, 6.21, 32.1], [-2.97, 0.18, 32.01], [-3.04, 7.08, 30.94], [-1.73, 5.13, 30.12], [-2.18, 8.95, 29.85], [-6.73, 4.15, 40.69], [-8.67, 7.39, 40.35], [-8.56, 5.09, 39.51], [-5.25, 7.04, 38.4], [-7.59, 6.91, 38.36], [-6.7, 4.33, 36.33], [-8.52, 7.49, 36.29], [-8.55, 5.2, 35.24], [-5.29, 7.04, 34.19], [-7.62, 7.01, 34.11], [-6.74, 4.4, 32.15], [-8.57, 7.57, 31.97], [-8.63, 5.23, 31.02], [-7.25, 3.39, 30.14], [-7.67, 7.03, 29.89], [-4.87, 7.82, 40.69], [-6.82, 1.89, 40.35], [-6.7, 8.76, 39.51], [-3.39, 1.54, 38.4], [-5.73, 1.4, 38.36], [-4.85, 8.0, 36.33], [-6.66, 1.99, 36.29], [-6.69, 8.86, 35.24], [-3.4, 1.54, 34.18], [-5.73, 1.48, 34.15], [-4.9, 8.06, 32.1], [-6.66, 2.01, 32.11], [-6.73, 8.97, 30.86], [-5.35, 7.07, 30.01], [-5.71, 1.67, 29.92]], "relaxed_positions_A": [[-2.32, 2.25, 7.31], [-4.65, 4.26, 7.43], [-4.64, 8.94, 7.41], [-2.33, 6.43, 7.49], [-4.65, 4.47, 10.53], [-2.32, 6.61, 10.61], [-2.32, 2.02, 10.58], [-9.29, 8.75, 10.73], [-2.32, 6.79, 13.79], [-4.64, 8.94, 13.89], [-4.64, 4.35, 13.89], [-2.32, 1.92, 14.0], [-4.64, 9.14, 17.05], [-2.32, 2.12, 17.16], [-2.32, 6.71, 17.16], [0.0, 4.27, 17.26], [-2.32, 2.32, 20.32], [-4.64, 4.47, 20.42], [-4.64, 9.06, 20.42], [-2.32, 6.62, 20.52], [-4.63, 4.63, 23.55], [-2.32, 6.79, 23.75], [-2.29, 2.16, 23.77], [-0.04, 8.9, 24.02], [-2.34, 6.77, 27.09], [-4.63, 9.0, 26.85], [-4.67, 4.18, 26.61], [-2.31, 2.11, 27.47], [-6.97, 2.25, 7.31], [-0.0, 4.26, 7.43], [-9.28, 8.94, 7.41], [-6.97, 6.43, 7.49], [-0.0, 4.47, 10.53], [-6.97, 6.61, 10.61], [-6.97, 2.02, 10.58], [-4.64, 8.75, 10.73], [-6.97, 6.79, 13.79], [-9.29, 8.94, 13.89], [-9.29, 4.35, 13.89], [-6.97, 1.92, 14.0], [-9.29, 9.14, 17.05], [-6.97, 2.12, 17.16], [-6.97, 6.71, 17.16], [-4.64, 4.27, 17.26], [-6.97, 2.32, 20.32], [-9.29, 4.47, 20.42], [-9.29, 9.06, 20.42], [-6.97, 6.62, 20.52], [-0.02, 4.63, 23.53], [-6.97, 6.82, 23.69], [-7.0, 2.15, 23.72], [-4.61, 8.93, 23.78], [-6.91, 6.7, 26.85], [-9.28, 8.98, 27.25], [-9.25, 4.32, 26.57], [-7.02, 1.98, 27.03], [-8.57, 0.46, 40.69], [-1.23, 3.69, 40.36], [-1.11, 1.39, 39.51], [-7.09, 3.34, 38.41], [-0.14, 3.21, 38.37], [-8.54, 0.63, 36.34], [-1.07, 3.79, 36.3], [-1.1, 1.5, 35.24], [-7.11, 3.35, 34.21], [-0.15, 3.29, 34.14], [-8.62, 0.67, 32.01], [-1.1, 3.81, 32.09], [-1.19, 1.57, 30.92], [-9.14, 8.85, 29.52], [-0.26, 3.41, 29.83], [-3.0, 2.29, 40.69], [-4.94, 5.53, 40.36], [-4.82, 3.23, 39.51], [-1.52, 5.18, 38.41], [-3.86, 5.04, 38.37], [-2.97, 2.46, 36.34], [-4.79, 5.63, 36.3], [-4.82, 3.33, 35.24], [-1.54, 5.19, 34.19], [-3.87, 5.14, 34.14], [-3.01, 2.5, 32.1], [-4.82, 5.71, 32.07], [-4.86, 3.44, 31.05], [-4.51, 9.13, 28.97], [-3.99, 5.24, 29.84], [-1.14, 5.96, 40.69], [-3.08, 0.02, 40.36], [-2.97, 6.89, 39.51], [-8.95, 8.85, 38.41], [-2.0, 8.71, 38.37], [-1.11, 6.13, 36.34], [-2.93, 0.12, 36.3], [-2.96, 7.0, 35.24], [-8.97, 8.86, 34.16], [-2.01, 8.81, 34.15], [-1.17, 6.21, 32.12], [-2.96, 0.19, 32.05], [-3.01, 7.09, 30.97], [-1.72, 5.16, 30.09], [-2.24, 8.98, 29.86], [-6.71, 4.12, 40.69], [-8.66, 7.36, 40.36], [-8.54, 5.06, 39.51], [-5.23, 7.01, 38.41], [-7.57, 6.88, 38.37], [-6.69, 4.3, 36.34], [-8.5, 7.46, 36.3], [-8.53, 5.17, 35.24], [-5.26, 7.02, 34.2], [-7.6, 6.99, 34.13], [-6.73, 4.39, 32.16], [-8.56, 7.55, 31.99], [-8.62, 5.24, 31.02], [-7.29, 3.37, 30.16], [-7.66, 7.05, 29.91], [-4.85, 7.79, 40.69], [-6.8, 1.86, 40.36], [-6.68, 8.73, 39.51], [-3.37, 1.51, 38.41], [-5.71, 1.38, 38.37], [-4.83, 7.97, 36.34], [-6.64, 1.96, 36.3], [-6.68, 8.84, 35.24], [-3.39, 1.52, 34.19], [-5.73, 1.46, 34.15], [-4.88, 8.06, 32.12], [-6.68, 2.0, 32.11], [-6.72, 8.97, 30.88], [-5.33, 7.11, 30.02], [-5.73, 1.68, 29.91]], "largest_force_eV_per_A": 0.044}, "notes_on_the_results": {"warnings": ["The joined cell has rearranged, moving an atom of Ni in Ni₃Se₂ by 2.2 Å, and another search could end elsewhere."]}, "run_times": ["structure search with the learned potential PET-MAD and D3 (131 atoms): 220 s on 16 vCPUs (AMD EPYC).", "r²SCAN+rVV10 potentials and edges of a bulk crystal in our DFT code (4 atoms): 6 s on 16 vCPUs (AMD EPYC).", "HSE06 band edges of a bulk crystal in our DFT code (4 atoms): 13 s on 16 vCPUs (Intel Xeon).", "r²SCAN+rVV10 relaxation of a slab in our DFT code, 3 runs (56 to 131 atoms): 36 to 354 s each on 16 vCPUs (AMD EPYC).", "r²SCAN+rVV10 single point of a slab in our DFT code, 3 runs (56 to 131 atoms): 54 to 456 s each on 16 vCPUs (AMD EPYC, Intel Xeon)."]}